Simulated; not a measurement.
{"property": "segregation of a dopant, solute or vacancy to a planar fault", "host": "Ta", "host_structure": "bcc", "fault": "coherent twin boundary on (1 1 2)", "guest": "Y on a site of Ta", "series": ["Guests on sites of Ta at the coherent twin boundary on (1 1 2) in bcc Ta"], "definition": "A segregation energy is that of the cell with the guest at a site, less that with it at the reference, 8.8 Å from the fault's middle. A negative one means that the fault binds the guest. The crystal is mirrored across the boundary. As the clean fault relaxed, its two sides moved 0.5 Å sideways from the ideal structure's.", "method": "r²SCAN in our DFT code, with plane waves and PAW, in a fixed periodic cell of 156 sites, in which the faults lie 18 Å apart and the guest 9.3 Å from its images. The learned potential PET-MAD, which knows no charge, relaxed 15 starts, with the guest or its neighbours pushed off each site. r²SCAN relaxed every atom, from each ideal site, keeping each start's symmetry, with each grain's centre held sideways. The plane waves faded out smoothly about a cutoff of 330 eV, with Gaussian smearing of 0.2 eV, and energies are taken to zero width. It was relaxed on 4×4×1 k-points, and its energy is on 7×6×2 (generalised). Our DFT code's search for lower electronic states ran on each final structure, on the coarser mesh, and included magnetic ones. PBEsol and RPBE repeated the main sites as single points on r²SCAN's structures, at 300 and 300 eV. The structures were scaled by 0.993 for PBEsol and 1.010 for RPBE, which brings the pure host to that functional's own volume. There is no spin–orbit coupling, and no vibration or temperature. Neighbours are listed out to 3.49 Å, or to 1.22 times the nearest one's distance if that is more.", "known_errors": "These segregation energies haven't been checked against measurements. Wider or longer cells, or denser k-meshes, moved the energies of ten substitutional solutes in nonmagnetic elemental metals by 0.005 eV (5%) on average, and at most by 0.02. Larger cells weren't tried in compounds. A search with three times the starts and no symmetry changed one of 13 cases drawn at random, none of them an interstitial, by over 0.01 eV. That was Ni in TiN, by 0.06, which can leave its site in several directions. A metal's expansion is an estimate, corrected by the finer mesh's stress and a guessed stiffness, and can differ by 0.05 Å from its relaxed structure's.", "doubts": ["Some of these results are doubtful; see the notes after them."], "segregation_energy_on_the_site_nearest_the_fault's_middle_eV": {"r2SCAN": -0.219, "PBEsol": -0.218, "RPBE": -0.215}, "agreement": "The methods agree on the sign. They span 0.004, or 2% of their mean size.", "sites": [{"height_ang": -0.67, "segregation_energy_eV": {"r2SCAN": -0.219, "PBEsol": -0.218, "RPBE": -0.215}, "r2SCAN": {"without_the_guest": {"neighbours_ang": "1 Ta at 2.810, 2 Ta at 2.856, 2 Ta at 2.862, 1 Ta at 2.909, 4 Ta at 3.054, 1 Ta at 3.258, 2 Ta at 3.385", "bader_charge_e": 0.02}, "neighbours_ang": "1 Ta at 2.908, 4 Ta at 2.971, 1 Ta at 3.010, 4 Ta at 3.115, 1 Ta at 3.306, 2 Ta at 3.404", "move_off_the_site_ang": 0.02, "bader_charge_e": 1.17, "segregation_on_the_coarser_mesh_eV": -0.221}}, {"height_ang": -2.08, "segregation_energy_eV": {"r2SCAN": -0.186, "PBEsol": -0.152, "RPBE": -0.147}, "r2SCAN": {"without_the_guest": {"neighbours_ang": "1 Ta at 2.810, 1 Ta at 2.824, 2 Ta at 2.843, 2 Ta at 2.856, 2 Ta at 2.862, 1 Ta at 3.281, 2 Ta at 3.289, 2 Ta at 3.385", "bader_charge_e": -0.04}, "neighbours_ang": "1 Ta at 2.900, 2 Ta at 2.948, 2 Ta at 2.956, 1 Ta at 2.962, 1 Ta at 2.984, 1 Ta at 3.002, 1 Ta at 3.319, 2 Ta at 3.328, 2 Ta at 3.385", "move_off_the_site_ang": 0.05, "bader_charge_e": 1.15, "segregation_on_the_coarser_mesh_eV": -0.186}}, {"height_ang": -3.38, "segregation_energy_eV": {"r2SCAN": 0.005}, "r2SCAN": {"without_the_guest": {"neighbours_ang": "2 Ta at 2.843, 3 Ta at 2.862, 2 Ta at 2.868, 1 Ta at 2.909, 1 Ta at 3.258, 2 Ta at 3.289, 2 Ta at 3.301, 1 Ta at 3.318", "bader_charge_e": 0.02}, "neighbours_ang": "2 Ta at 2.945, 1 Ta at 2.952, 1 Ta at 2.960, 2 Ta at 2.974, 1 Ta at 2.983, 1 Ta at 3.025, 2 Ta at 3.289, 1 Ta at 3.301, 2 Ta at 3.326, 1 Ta at 3.357", "move_off_the_site_ang": 0.01, "bader_charge_e": 1.16, "segregation_on_the_coarser_mesh_eV": 0.009}}, {"height_ang": -7.44, "segregation_energy_eV": {"r2SCAN": -0.034}, "r2SCAN": {"without_the_guest": {"neighbours_ang": "7 Ta at 2.862, 1 Ta at 2.866, 3 Ta at 3.302, 3 Ta at 3.309", "bader_charge_e": 0.0}, "neighbours_ang": "1 Ta at 2.967, 6 Ta at 2.973, 1 Ta at 2.996, 2 Ta at 3.311, 2 Ta at 3.333, 2 Ta at 3.344", "move_off_the_site_ang": 0.01, "bader_charge_e": 1.17, "segregation_on_the_coarser_mesh_eV": -0.034}}, {"height_ang": -8.79, "role": "the reference", "stands_at_eV": 0.0, "r2SCAN": {"without_the_guest": {"neighbours_ang": "8 Ta at 2.862, 6 Ta at 3.307", "bader_charge_e": 0.0}, "neighbours_ang": "2 Ta at 2.966, 4 Ta at 2.971, 2 Ta at 2.986, 4 Ta at 3.325, 2 Ta at 3.339", "move_off_the_site_ang": 0.0, "bader_charge_e": 1.17}}], "relaxation_volume_at_the_reference_from_the_cell's_pressure_r2SCAN_ang3": 8.4, "clean_fault_r2SCAN": {"energy_mJ_per_m2": 255, "expansion_along_the_normal_ang": 0.04, "volume_for_each_site_ang3": 18.09}, "perfect_crystal_r2SCAN": {"space_group": "Im-3m (229)", "unstrained_cell_to_which_the_indices_refer": {"a_ang": 3.305, "b_ang": 3.305, "c_ang": 3.305, "alpha": 90.0, "beta": 90.0, "gamma": 90.0}, "bulk_modulus_at_fixed_shape_and_sites_GPa": 200}, "structures_r2SCAN": {"about": "The atoms are those nearest the guest, in Å from it, with z along the fault's normal.", "cell_ang": [[0.0, -9.348, 0.0], [8.587, 4.674, 0.0], [0.0, 0.0, 35.15]], "at_a_height_of_-0.67_ang": ["Y 0.000 0.000 0.000", "Ta -0.559 0.000 2.854", "Ta 0.885 -2.409 -1.493", "Ta 0.885 2.409 -1.493", "Ta -2.971 0.000 -0.057", "Ta 2.973 0.000 0.020", "Ta -1.072 0.000 -2.813", "Ta 1.484 -2.385 1.347", "Ta -1.469 2.372 1.384", "Ta 1.484 2.385 1.347", "Ta -1.469 -2.372 1.384", "Ta 1.833 0.000 -2.752", "Ta -2.014 2.344 -1.427", "Ta -2.014 -2.344 -1.427", "Ta 2.312 0.000 2.758", "Ta -3.390 0.000 2.728", "Ta 3.713 -2.339 -1.423", "Ta 3.713 2.339 -1.423", "Ta -0.011 -4.674 -0.020", "Ta 0.392 -2.346 4.067", "Ta 0.392 2.346 4.067", "Ta -0.090 -2.343 -4.118", "Ta -0.090 2.343 -4.118", "Ta -3.911 0.000 -2.749", "Ta -4.287 2.333 1.348", "Ta -4.287 -2.333 1.348"], "at_the_reference": ["Y 0.000 0.000 0.000", "Ta 2.966 0.000 0.005", "Ta -2.966 0.000 -0.005", "Ta 0.990 -2.420 -1.411", "Ta -0.990 2.420 1.411", "Ta 0.990 2.420 -1.411", "Ta -0.990 -2.420 1.411", "Ta 0.980 0.000 2.821", "Ta -0.980 0.000 -2.821", "Ta 1.921 -2.343 1.371", "Ta -1.921 2.343 -1.371", "Ta 1.921 2.343 1.371", "Ta -1.921 -2.343 -1.371", "Ta 1.929 0.000 -2.725", "Ta -1.929 0.000 2.725", "Ta 0.000 -4.674 0.000", "Ta -3.820 2.335 1.357", "Ta 3.820 -2.335 -1.357", "Ta -3.820 -2.335 1.357", "Ta 3.820 2.335 -1.357", "Ta 3.812 0.000 2.716", "Ta -3.812 0.000 -2.716", "Ta -0.003 -2.342 4.081", "Ta 0.003 -2.342 -4.081", "Ta -0.003 2.342 4.081", "Ta 0.003 2.342 -4.081"]}, "notes_on_the_results": {"doubts": ["r²SCAN in VASP gave no result, as its run crashed, or ran out of time or memory.", "The two farthest sites differ by 0.034 eV, or 16% of the largest energy near the fault, so the reference is that uncertain."]}, "run_times": ["r²SCAN relaxation of the perfect crystal, in our DFT code (1 atoms): 18 s on 8 vCPUs (AMD EPYC).", "a search of a boundary's structures on the learned potential PET-MAD (26 atoms): 58 s on 16 vCPUs (AMD EPYC).", "r²SCAN relaxation of a fault, with single points of it and of the perfect crystal, in our DFT code, in which at least one calculation stopped for want of memory (26 atoms): 2,275 s on 16 vCPUs (AMD EPYC).", "a search of a guest's sites and forms on the learned potential PET-MAD (156 atoms): 38 s on 16 vCPUs (AMD EPYC).", "r²SCAN runs of the wide cell without a guest, in our DFT code, 2 runs (156 atoms): 296 to 1,662 s each on 16 vCPUs (AMD EPYC).", "r²SCAN relaxation and single point of a guest at one site, in our DFT code, 5 runs (156 atoms): 1,579 to 2,300 s each on 32 vCPUs (AMD EPYC, Intel Xeon).", "PBEsol search for the perfect crystal's volume, in our DFT code (1 atoms): 7 s on 8 vCPUs (AMD EPYC).", "PBEsol single points on r²SCAN's structures, in our DFT code, 3 runs (156 atoms): 1,869 to 3,413 s each on 16 vCPUs (AMD EPYC, AMD EPYC 9755, Intel Xeon 6975P-C).", "RPBE search for the perfect crystal's volume, in our DFT code (1 atoms): 6 s on 8 vCPUs (AMD EPYC).", "RPBE single points on r²SCAN's structures, in our DFT code, 3 runs (156 atoms): 1,330 to 4,586 s each on 16 vCPUs (AMD EPYC, AMD EPYC 9755, Intel Xeon)."]}